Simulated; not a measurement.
{"formula": "Ni12In3Sb", "space_group": "P4/mmm", "property": "altermagnetism and spin splitting", "method": {"name": "r²SCAN", "program": "dft", "known_error": "Its classing of a given order agreed with a second analysis for all 137 antiferromagnets in our tests, so it is as sure as the calculated order and structure."}, "notes": ["The values leave out spin–orbit coupling."], "caution": "The crystal's structure or ground state is in some doubt; see the notes after the results.", "structure": {"cell": {"a": 3.692, "c": 14.795}, "sites": [["Ni", "1a", 0, 0, 0], ["Ni", "1b", 0, 0, 0.5], ["Ni", "2g", 0, 0, 0.2518], ["Ni", "4i", 0, 0.5, 0.1251], ["Ni", "4i", 0, 0.5, 0.3769], ["In", "1c", 0.5, 0.5, 0], ["In", "2h", 0.5, 0.5, 0.2499], ["Sb", "1d", 0.5, 0.5, 0.5]], "relaxed_in": "r²SCAN", "starting_structure": "a guess, made by putting other elements into a known structure and scaling its cell"}, "values": {"is_altermagnet": false, "largest_spin_moment_within_a_sphere_μB": 0.4}, "ground_state": {"method": "r²SCAN", "program": "dft", "energy_above_hull_meV_per_atom": 57, "magnetic_order": "antiferromagnetic", "kind_of_order_is_decided_in_this_method": false}, "notes_on_the_results": {"notes": ["In the calculated order, spins are parallel out to 2.63 Å, and opposed in all of the Ni5–Ni5 pairs at 3.64 Å and in none of the Ni1–Ni1 pairs at 3.69 Å. An element's sites are numbered as they come in the structure. The real crystal's pattern can be another.", "It isn't an altermagnet, since a translation takes one spin's atoms to the other's, which makes the two spins' bands the same at every k-point. None of the orders that were searched is one.", "The remaining notes are on the crystal's structure and ground state.", "The magnetic order is undecided, since the lowest states are too close to rank with confidence. DFT often gives a metal weak moments that the real one lacks, so this one's may not be real."]}}